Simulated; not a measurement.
{"series": "Reactions of Cu(hfac)(vtms) in the gas: abstraction at C–H", "what_changes": "the other molecule", "about": "These values are gathered from the members' own records, and the series may have further members that aren't given here. A pair of members is compared in the methods that have both. The methods disagree on it if two put it in opposite orders, each by more than any stated margin, and it's otherwise too close to tell if one is within that margin. Signs are counted likewise. A percentage is null where the mean size is within the margin. Agreement between methods doesn't show that they're right.", "quantities": [{"quantity": "the reaction's enthalpy at 298 K, in kJ/mol", "methods_and_checks": ["Single points in def2-TZVPD in PySCF, on ωB97X-D3(BJ) structures (or in a few cases ωB97X-V's) that the learned potential OrbMol-v2 proposed, with harmonic thermal terms. Each is one reaction of free molecules in the gas, which was listed by rule, and the pair may react faster in another way. Against measurements on small molecules, ωB97M-V missed three of our five marks. Its reaction enthalpies are off by 7 kJ/mol on average (8%) in 27 cases with no transition metal, which passed, and by 20 (24%) in 14 with one, which missed. Its 16 rates of abstraction are off threefold on average, which passed. Its 12 other rates are off twentyfold, and their changes between like cases by 106%, which missed. The worst are its only two of transition metals: Ti(NMe2)4 with NH3 is ten million times too slow, for no known reason, and Fe(CO)4 with H2, which changes spin, 20,000 times too fast. Its 20 activation energies are off by 7 kJ/mol (42%), which missed. In that order CCSD(T), which lacks that Ti case, is off by 6%, 16%, elevenfold, eightfold and 21%. Four more cases have no calculated rate. Nearly all the rates are of silanes and germanes, and none is of Mo, W, Ru, Rh or Ir, nor of an exchange between centres, a silylation, an addition to an oxo or a transfer of O."], "members": [{"member": "Cu(hfac)(vtms) + CH3 → Cu(Si(CH2)(CH3)2(CHCH2))(hfac) + CH4 (vtms is vinyltrimethylsilane, SiC5H12) (hfac is hexafluoroacetylacetonate, C5HO2F6)", "ωB97M-V": -14.7, "PW6B95-D3(BJ)": -23.3, "PBE0-D3(BJ)": -13.6, "r²SCAN-D4": -7.3}, {"member": "Cu(hfac)(vtms) + H → Cu(Si(CH2)(CH3)2(CHCH2))(hfac) + H2 (vtms is vinyltrimethylsilane, SiC5H12) (hfac is hexafluoroacetylacetonate, C5HO2F6)", "ωB97M-V": -7.1, "PW6B95-D3(BJ)": -15.0, "PBE0-D3(BJ)": -2.5, "r²SCAN-D4": -16.1}, {"member": "Cu(hfac)(vtms) + OH → Cu(Si(CH2)(CH3)2(CHCH2))(hfac) + H2O (vtms is vinyltrimethylsilane, SiC5H12) (hfac is hexafluoroacetylacetonate, C5HO2F6)", "note": "Its own record has doubts.", "ωB97M-V": -65.6, "PW6B95-D3(BJ)": -70.4, "PBE0-D3(BJ)": -65.4, "r²SCAN-D4": -65.7}], "agreement": {"margin": 4.0, "all methods": {"on_each_member's_sign": {"agree": 2, "disagree": 0, "too_close_to_tell": 1}, "on_each_pair's_order": {"agree": 2, "disagree": 1}}, "PW6B95-D3(BJ) against ωB97M-V": {"on_each_member's_sign": {"agree": 3, "disagree": 0}, "on_each_pair's_order": {"agree": 3, "disagree": 0}, "mean_difference": -7.1, "mean_absolute_difference_as_percent_of_the_mean_size": 24.4, "mean_absolute_difference_in_changes_between_members_as_percent_of_their_mean_size": 6.5}, "PBE0-D3(BJ) against ωB97M-V": {"on_each_member's_sign": {"agree": 2, "disagree": 0, "too_close_to_tell": 1}, "on_each_pair's_order": {"agree": 3, "disagree": 0}, "mean_difference": 1.97, "mean_absolute_difference_as_percent_of_the_mean_size": 6.8, "mean_absolute_difference_in_changes_between_members_as_percent_of_their_mean_size": 7.5}, "r²SCAN-D4 against ωB97M-V": {"on_each_member's_sign": {"agree": 3, "disagree": 0}, "on_each_pair's_order": {"agree": 2, "disagree": 1}, "mean_difference": -0.567, "mean_absolute_difference_as_percent_of_the_mean_size": 18.9, "mean_absolute_difference_in_changes_between_members_as_percent_of_their_mean_size": 28.0}}}, {"quantity": "the enthalpy of the fastest path's highest saddle over the free reactants at 298 K, in kJ/mol", "methods_and_checks": ["Single points in def2-TZVPD in PySCF, on ωB97X-D3(BJ) structures (or in a few cases ωB97X-V's) that the learned potential OrbMol-v2 proposed, with harmonic thermal terms. Each is one reaction of free molecules in the gas, which was listed by rule, and the pair may react faster in another way. Against measurements on small molecules, ωB97M-V missed three of our five marks. Its reaction enthalpies are off by 7 kJ/mol on average (8%) in 27 cases with no transition metal, which passed, and by 20 (24%) in 14 with one, which missed. Its 16 rates of abstraction are off threefold on average, which passed. Its 12 other rates are off twentyfold, and their changes between like cases by 106%, which missed. The worst are its only two of transition metals: Ti(NMe2)4 with NH3 is ten million times too slow, for no known reason, and Fe(CO)4 with H2, which changes spin, 20,000 times too fast. Its 20 activation energies are off by 7 kJ/mol (42%), which missed. In that order CCSD(T), which lacks that Ti case, is off by 6%, 16%, elevenfold, eightfold and 21%. Four more cases have no calculated rate. Nearly all the rates are of silanes and germanes, and none is of Mo, W, Ru, Rh or Ir, nor of an exchange between centres, a silylation, an addition to an oxo or a transfer of O."], "members": [{"member": "Cu(hfac)(vtms) + CH3 → Cu(Si(CH2)(CH3)2(CHCH2))(hfac) + CH4 (vtms is vinyltrimethylsilane, SiC5H12) (hfac is hexafluoroacetylacetonate, C5HO2F6)", "ωB97M-V": 42.8, "PW6B95-D3(BJ)": 32.5, "PBE0-D3(BJ)": 29.5, "r²SCAN-D4": 28.9}, {"member": "Cu(hfac)(vtms) + H → Cu(Si(CH2)(CH3)2(CHCH2))(hfac) + H2 (vtms is vinyltrimethylsilane, SiC5H12) (hfac is hexafluoroacetylacetonate, C5HO2F6)", "ωB97M-V": 37.4, "PW6B95-D3(BJ)": 28.5, "PBE0-D3(BJ)": 24.5, "r²SCAN-D4": 7.6}, {"member": "Cu(hfac)(vtms) + OH → Cu(Si(CH2)(CH3)2(CHCH2))(hfac) + H2O (vtms is vinyltrimethylsilane, SiC5H12) (hfac is hexafluoroacetylacetonate, C5HO2F6)", "note": "Its own record has doubts.", "ωB97M-V": -32.5, "PW6B95-D3(BJ)": -37.0, "PBE0-D3(BJ)": -39.0, "r²SCAN-D4": -44.2}], "agreement": {"margin": 4.0, "all methods": {"on_each_member's_sign": {"agree": 3, "disagree": 0}, "on_each_pair's_order": {"agree": 2, "disagree": 0, "too_close_to_tell": 1}}, "PW6B95-D3(BJ) against ωB97M-V": {"on_each_member's_sign": {"agree": 3, "disagree": 0}, "on_each_pair's_order": {"agree": 2, "disagree": 0, "too_close_to_tell": 1}, "mean_difference": -7.9, "mean_absolute_difference_as_percent_of_the_mean_size": 21.0, "mean_absolute_difference_in_changes_between_members_as_percent_of_their_mean_size": 7.7}, "PBE0-D3(BJ) against ωB97M-V": {"on_each_member's_sign": {"agree": 3, "disagree": 0}, "on_each_pair's_order": {"agree": 3, "disagree": 0}, "mean_difference": -10.9, "mean_absolute_difference_as_percent_of_the_mean_size": 29.0, "mean_absolute_difference_in_changes_between_members_as_percent_of_their_mean_size": 9.0}, "r²SCAN-D4 against ωB97M-V": {"on_each_member's_sign": {"agree": 3, "disagree": 0}, "on_each_pair's_order": {"agree": 3, "disagree": 0}, "mean_difference": -18.5, "mean_absolute_difference_as_percent_of_the_mean_size": 49.2, "mean_absolute_difference_in_changes_between_members_as_percent_of_their_mean_size": 24.0}}}]}